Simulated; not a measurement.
{"series": "Diffusion of S along the (10-12)[1-210] symmetric tilt boundary of metals", "what_changes": "the host", "about": "These values are gathered from the members' own records, and the series may have further members that aren't given here. A pair of members is compared in the methods that have both. The methods disagree on it if two put it in opposite orders, each by more than any stated margin, and it's otherwise too close to tell if one is within that margin. Signs are counted likewise. A percentage is null where the mean size is within the margin. Agreement between methods doesn't show that they're right.", "quantities": [{"quantity": "activation energy in the easiest direction, in eV", "methods_and_checks": [{"for": ["Co (hcp)"], "about": "Each activation energy counts from the lowest state in its own cell, so a boundary that binds the mover can have a higher one than the crystal and still carry more. H, B, C, N and O were made to travel only as interstitials. This sort missed its lab check, of activation energies in metals. Differences between guests in one metal were off by 0.41 eV, or 148% of their measured size. Differences between metals' self-diffusion were off by 0.50 eV, or 54% of their measured size. Most guests' measurements are of the triple product, which includes segregation, and were compared with the route's top over the guest in the perfect crystal. The median of three of our higher-energy boundaries stood for a polycrystal. Each was taken in its easiest direction, though a real polycrystal needs the harder ones too."}, {"for": ["Ru (hcp)"], "about": "r²SCAN forms and saddles in the DFT code, from a learned potential's search, with the other methods as single points on those structures, scaled to their own lattices. They're at 0 K, with one defect in a small periodic cell. Each activation energy counts from the lowest state in its own cell, so a boundary that binds the mover can have a higher one than the crystal and still carry more. H, B, C, N and O were made to travel only as interstitials. This sort missed its lab check, of activation energies in metals. Differences between guests in one metal were off by 0.41 eV, or 148% of their measured size. Differences between metals' self-diffusion were off by 0.50 eV, or 54% of their measured size. Most guests' measurements are of the triple product, which includes segregation, and were compared with the route's top over the guest in the perfect crystal. The median of three of our higher-energy boundaries stood for a polycrystal. Each was taken in its easiest direction, though a real polycrystal needs the harder ones too."}], "members": [{"member": "Co (hcp)"}, {"member": "Ru (hcp)", "r²SCAN": 1.7, "PBEsol": 1.9, "RPBE": 1.53}]}, {"quantity": "segregation energy of the lowest state, in eV (negative where it's bound)", "methods_and_checks": [{"for": ["Co (hcp)"], "about": "Each activation energy counts from the lowest state in its own cell, so a boundary that binds the mover can have a higher one than the crystal and still carry more. H, B, C, N and O were made to travel only as interstitials. This sort missed its lab check, of activation energies in metals. Differences between guests in one metal were off by 0.41 eV, or 148% of their measured size. Differences between metals' self-diffusion were off by 0.50 eV, or 54% of their measured size. Most guests' measurements are of the triple product, which includes segregation, and were compared with the route's top over the guest in the perfect crystal. The median of three of our higher-energy boundaries stood for a polycrystal. Each was taken in its easiest direction, though a real polycrystal needs the harder ones too."}, {"for": ["Ru (hcp)"], "about": "r²SCAN forms and saddles in the DFT code, from a learned potential's search, with the other methods as single points on those structures, scaled to their own lattices. They're at 0 K, with one defect in a small periodic cell. Each activation energy counts from the lowest state in its own cell, so a boundary that binds the mover can have a higher one than the crystal and still carry more. H, B, C, N and O were made to travel only as interstitials. This sort missed its lab check, of activation energies in metals. Differences between guests in one metal were off by 0.41 eV, or 148% of their measured size. Differences between metals' self-diffusion were off by 0.50 eV, or 54% of their measured size. Most guests' measurements are of the triple product, which includes segregation, and were compared with the route's top over the guest in the perfect crystal. The median of three of our higher-energy boundaries stood for a polycrystal. Each was taken in its easiest direction, though a real polycrystal needs the harder ones too."}], "members": [{"member": "Co (hcp)"}, {"member": "Ru (hcp)", "r²SCAN": -1.45, "PBEsol": -1.53, "RPBE": -1.32}]}, {"quantity": "activation energy in the easiest direction less the perfect crystal's, in eV", "methods_and_checks": [{"for": ["Co (hcp)"], "about": "Each activation energy counts from the lowest state in its own cell, so a boundary that binds the mover can have a higher one than the crystal and still carry more. H, B, C, N and O were made to travel only as interstitials. This sort missed its lab check, of activation energies in metals. Differences between guests in one metal were off by 0.41 eV, or 148% of their measured size. Differences between metals' self-diffusion were off by 0.50 eV, or 54% of their measured size. Most guests' measurements are of the triple product, which includes segregation, and were compared with the route's top over the guest in the perfect crystal. The median of three of our higher-energy boundaries stood for a polycrystal. Each was taken in its easiest direction, though a real polycrystal needs the harder ones too."}, {"for": ["Ru (hcp)"], "about": "r²SCAN forms and saddles in the DFT code, from a learned potential's search, with the other methods as single points on those structures, scaled to their own lattices. They're at 0 K, with one defect in a small periodic cell. Each activation energy counts from the lowest state in its own cell, so a boundary that binds the mover can have a higher one than the crystal and still carry more. H, B, C, N and O were made to travel only as interstitials. This sort missed its lab check, of activation energies in metals. Differences between guests in one metal were off by 0.41 eV, or 148% of their measured size. Differences between metals' self-diffusion were off by 0.50 eV, or 54% of their measured size. Most guests' measurements are of the triple product, which includes segregation, and were compared with the route's top over the guest in the perfect crystal. The median of three of our higher-energy boundaries stood for a polycrystal. Each was taken in its easiest direction, though a real polycrystal needs the harder ones too."}], "members": [{"member": "Co (hcp)"}, {"member": "Ru (hcp)", "r²SCAN": -1.29, "PBEsol": -1.33, "RPBE": -1.23}]}, {"quantity": "activation energy of that mover's dilute flux in the easiest direction less the perfect crystal's, in eV (with the segregation energy counted)", "methods_and_checks": [{"for": ["Co (hcp)"], "about": "Each activation energy counts from the lowest state in its own cell, so a boundary that binds the mover can have a higher one than the crystal and still carry more. H, B, C, N and O were made to travel only as interstitials. This sort missed its lab check, of activation energies in metals. Differences between guests in one metal were off by 0.41 eV, or 148% of their measured size. Differences between metals' self-diffusion were off by 0.50 eV, or 54% of their measured size. Most guests' measurements are of the triple product, which includes segregation, and were compared with the route's top over the guest in the perfect crystal. The median of three of our higher-energy boundaries stood for a polycrystal. Each was taken in its easiest direction, though a real polycrystal needs the harder ones too."}, {"for": ["Ru (hcp)"], "about": "r²SCAN forms and saddles in the DFT code, from a learned potential's search, with the other methods as single points on those structures, scaled to their own lattices. They're at 0 K, with one defect in a small periodic cell. Each activation energy counts from the lowest state in its own cell, so a boundary that binds the mover can have a higher one than the crystal and still carry more. H, B, C, N and O were made to travel only as interstitials. This sort missed its lab check, of activation energies in metals. Differences between guests in one metal were off by 0.41 eV, or 148% of their measured size. Differences between metals' self-diffusion were off by 0.50 eV, or 54% of their measured size. Most guests' measurements are of the triple product, which includes segregation, and were compared with the route's top over the guest in the perfect crystal. The median of three of our higher-energy boundaries stood for a polycrystal. Each was taken in its easiest direction, though a real polycrystal needs the harder ones too."}], "members": [{"member": "Co (hcp)"}, {"member": "Ru (hcp)", "r²SCAN": -2.74, "PBEsol": -2.86, "RPBE": -2.55}]}]}